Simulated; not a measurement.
{"material": "amorphous As₂₆S₇₄", "family": "chalcogenide glasses", "design": {"Ge": 0, "As": 26, "Sb": 0, "Si": 0, "Ga": 0, "chalcogens": {"S": 100}}, "nominal_atomic_percent": {"As": 26, "S": 74.0}, "method": "One small cell of this glass, which a learned potential quenched from the melt. r²SCAN-D3 in the DFT code relaxed the atoms without spin, in a cell whose volume the potential had set, and HSE06 was run on the result. A gap lies between a cell's highest filled and lowest empty levels at Γ. The gap without tail states leaves about four orbitals per hundred atoms out of each band. The formation energy is from the elements' crystals, with no correction. The quench is many orders of magnitude faster than any real melt's, and the glass has no hydrogen or pores, so a deposited film may be denser or lighter. This composition may crystallise or unmix when it is really melted. In tests r²SCAN-D3 lowered the potential's resting cells by 20 to 75 meV/atom, so the potential's structures are approximate.", "check_against_measurements": "None of these values has been checked against measurements.", "atoms_in_the_cell": {"As": 20, "S": 57}, "shows_crystalline_order": false, "formation_energy_ev_per_atom": 0.002, "r2scan_gap_ev": 0.74, "r2scan_gap_without_tail_states_ev": 2.1, "hse06_gap_ev": 1.232, "hse06_gap_without_tail_states_ev": 2.763, "relaxation": {"converged": true, "steps": 33, "energy_change_ev": -3.605, "largest_force_left_ev_per_angstrom": 0.038}, "structure_from_the_learned_potential": {"cubic_cell_side_angstrom": 12.818, "positions_angstrom": {"As": [[11.263, 2.329, 10.601], [1.567, 11.651, 3.722], [3.904, 4.918, 6.295], [10.118, 11.325, 7.731], [7.931, 2.936, 3.538], [9.88, 1.3, 5.822], [4.521, 2.284, 10.738], [12.792, 6.768, 7.556], [6.827, 0.471, 1.375], [9.967, 8.046, 8.809], [3.521, 12.468, 8.698], [4.933, 10.965, 3.134], [10.056, 7.803, 0.956], [9.923, 2.154, 0.868], [4.456, 8.252, 5.145], [7.905, 9.048, 2.9], [0.745, 11.444, 12.366], [6.634, 12.254, 10.251], [1.138, 8.873, 10.273], [4.663, 3.487, 1.307]], "S": [[11.768, 12.152, 0.815], [3.12, 9.689, 11.08], [9.873, 10.295, 5.693], [3.117, 7.934, 7.007], [1.673, 3.841, 7.049], [4.463, 4.483, 9.658], [9.81, 0.5, 10.756], [7.94, 1.32, 10.643], [2.526, 2.925, 3.996], [8.471, 3.055, 5.769], [2.869, 0.123, 6.535], [0.624, 10.744, 8.98], [5.974, 9.605, 6.223], [0.656, 4.351, 1.965], [6.415, 10.169, 1.572], [11.614, 5.468, 6.104], [11.409, 2.086, 7.378], [3.22, 2.704, 12.531], [10.087, 6.756, 5.635], [6.329, 11.199, 4.956], [5.019, 12.655, 11.694], [12.103, 1.355, 1.065], [5.66, 0.274, 8.344], [1.447, 7.396, 5.937], [2.655, 9.264, 1.561], [6.726, 2.692, 0.721], [9.937, 3.561, 2.65], [3.647, 7.504, 2.039], [6.092, 8.507, 11.011], [8.697, 9.923, 8.818], [9.795, 9.837, 1.937], [11.825, 10.026, 5.155], [6.994, 6.968, 9.952], [10.303, 3.729, 12.094], [1.258, 9.481, 3.056], [8.062, 7.097, 1.763], [11.476, 6.856, 2.509], [8.816, 6.803, 7.252], [12.271, 11.976, 4.496], [2.728, 1.602, 9.544], [12.708, 9.381, 12.084], [8.927, 6.998, 10.573], [5.312, 5.4, 0.243], [0.092, 6.15, 1.185], [3.627, 6.531, 0.193], [4.924, 0.38, 2.589], [10.322, 3.199, 8.707], [8.221, 0.704, 3.217], [1.91, 4.861, 3.559], [0.021, 12.178, 10.288], [1.122, 5.036, 8.552], [2.492, 11.052, 5.745], [5.342, 4.045, 7.88], [8.609, 0.12, 7.277], [4.503, 8.912, 9.736], [5.589, 6.334, 5.26], [4.304, 3.116, 4.968]]}}, "structure_relaxed_by_dft": {"cubic_cell_side_angstrom": 12.818, "positions_angstrom": {"As": [[11.351, 1.87, 10.199], [2.07, 11.554, 4.028], [3.789, 4.917, 6.453], [9.815, 11.756, 7.291], [8.146, 3.226, 3.104], [10.108, 1.626, 5.466], [4.422, 2.345, 10.71], [12.533, 6.903, 7.73], [6.804, 0.544, 1.218], [9.614, 8.781, 8.547], [3.524, 12.44, 8.956], [5.399, 10.814, 3.119], [10.297, 6.984, 1.143], [10.12, 2.065, 0.463], [3.98, 8.263, 5.175], [8.539, 9.011, 2.855], [0.179, 11.362, 11.985], [6.571, 12.249, 10.382], [1.381, 8.456, 10.627], [4.392, 3.429, 1.315]], "S": [[11.662, 11.964, 0.898], [3.286, 9.728, 11.062], [10.058, 10.895, 5.137], [2.974, 7.55, 7.256], [1.663, 4.175, 7.086], [4.404, 4.781, 9.878], [9.689, 0.33, 10.502], [7.9, 1.351, 10.718], [2.319, 2.289, 4.472], [8.934, 3.524, 5.232], [2.537, 12.772, 6.895], [0.568, 10.15, 9.155], [6.192, 8.784, 5.407], [0.755, 4.203, 1.985], [7.096, 10.325, 1.672], [11.299, 5.648, 6.311], [11.707, 2.261, 7.005], [3.025, 2.828, 12.437], [9.772, 6.971, 5.919], [6.344, 10.832, 5.225], [4.843, 12.67, 11.67], [12.19, 1.134, 0.993], [5.649, 0.146, 8.397], [1.229, 7.458, 6.126], [2.823, 9.572, 1.535], [6.382, 2.679, 0.523], [10.076, 3.754, 1.964], [4.11, 8.054, 1.92], [5.985, 8.154, 11.575], [8.146, 10.433, 8.045], [10.086, 9.262, 1.233], [12.053, 10.618, 5.265], [7.457, 7.081, 10.752], [10.753, 3.503, 11.643], [1.361, 9.636, 2.995], [8.28, 6.811, 2.166], [11.638, 6.708, 3.013], [8.57, 6.996, 7.575], [0.019, 12.384, 4.403], [2.67, 1.679, 9.457], [0.184, 9.072, 12.383], [9.158, 8.29, 10.708], [5.117, 5.454, 0.455], [0.639, 6.256, 2.216], [3.409, 6.525, 0.591], [5.016, 0.169, 2.578], [10.68, 3.196, 8.517], [8.352, 0.991, 2.924], [0.794, 3.526, 3.954], [11.766, 10.949, 10.081], [1.038, 5.257, 8.643], [2.448, 10.818, 6.176], [5.385, 4.753, 8.139], [8.541, 0.729, 6.821], [4.819, 9.014, 9.974], [4.392, 6.102, 4.61], [4.145, 3.102, 5.047]]}}, "run_times": ["a learned potential's quench at 0.5 K/ps in LAMMPS, 4 melts to a run, 4 runs (400 atoms): 4,756 to 5,339 s each on 4 vCPUs (AMD EPYC).", "a learned potential's quench of 6 small cells in LAMMPS (78 atoms): 179 s on 4 vCPUs (Intel Xeon).", "r²SCAN-D3 relaxation, 6 runs (77 to 78 atoms): 71 to 403 s each on 16 vCPUs (AMD EPYC, Intel Xeon).", "r²SCAN-D3 single point, 6 runs (77 to 78 atoms): 5 to 17 s each on 16 vCPUs (AMD EPYC, Intel Xeon).", "HSE06 single point, 6 runs (77 to 78 atoms): 16 to 35 s each on 16 vCPUs (AMD EPYC, Intel Xeon)."]}